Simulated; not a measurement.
{"property": "binding of a point defect to a dislocation", "host": "W", "host_structure": "bcc", "dislocation": "1/2⟨111⟩ screw dislocation", "burgers_vector": "1/2⟨111⟩, 2.73 Å long", "line": "⟨111⟩", "defect": "interstitial F", "series": ["Interstitials at the 1/2⟨111⟩ screw dislocation in W, by defect", "Interstitial F at the dislocations of W, by dislocation", "Interstitial F at the 1/2⟨111⟩ screw dislocation in bcc elements, by host"], "definition": "The defect's energy in the perfect crystal less that at its best place found at the core, each over the same cell without it, so that a positive value means attraction. The defect is defined by the atoms added and removed, and may take any shape.", "cell": "A periodic cell of 693 atoms, 8.2 Å long along the line, has two straight dislocations of opposite sign. Each lies 24 Å from the nearest other, and the cell was strained to cancel its mean normal stresses across the line, which leaves shear stresses of up to 0.2 GPa. One dislocation takes the defect.", "method": "Plane-wave PAW DFT in our DFT code, at 0 K, with no vibrations or spin–orbit coupling. Every run has a cutoff of 330 eV (the middle of its fade, and below the program's default for many elements), with our DFT code's larger frozen core for W, and Gaussian smearing of 0.25 eV. PBEsol relaxed the structures, at its own lattice. The values in r²SCAN and RPBE are single points on those, scaled to each one's own volume. Each supercell's energy follows our DFT code's search for lower electronic states, magnetic ones included. The reference is a perfect supercell of 216 atoms with the same length along the line. Forces are under 0.02 eV/Å, with the atoms over 11 Å across the line from the defect held, on a 1×1×2 k-mesh that is shifted by a quarter step. Half-shifted meshes of 2×2×8 and 3×3×8 in the two cells, run from the same moments with no new search, change PBEsol's binding by -0.09 eV, which is added to each method's value. They also decide between places within 0.08 eV.", "search": "At the core the learned potential PET-MAD made 80 relaxations, from unlike hollows and other places and from random leaps. DFT relaxed 4 structures: the lowest of those. The perfect crystal was searched likewise, with 3 in DFT.", "known_errors": "This kind of calculation narrowly missed its check against measurements. r²SCAN gave 9 of 13 bindings within a factor of 1.5 (median error 18%), while H in Al, N in Fe, O in Ta and Ag in Al were 36 to 70% too weak. Differences between like cases had 13 of 16 signs right, but a median error of 53%, where 50% was allowed. That covers only the hosts Al, Fe, Ni, Cu, Ag, Ta and W. In a test with embedded-atom potentials, this cell bound a vacancy 0% more strongly in W and 6% more strongly in Fe than a cell over twice as wide. In 5 DFT repeats, a line at least half as long again changed the binding by 0.015 eV (3%) on average. In 11 random cases, a search twice as wide and from another seed changed none by over 0.03 eV (3%). On nine bindings in Al, Cu, Mo and W, eight of them in smaller cells, r²SCAN in VASP differed by 0.012 eV (2%) on average, and by at most 0.035 eV (9%). On 27 in Al, Nb and Ta it differed by 0.029 eV (4%) on average, and most for Fe, whose moments differed too: by 0.12 eV (14%) in Ta, and by 0.23 eV in Nb, where our DFT code found no binding. In 58 tests of r²SCAN, PBEsol and RPBE on small cells, these settings gave forces within 0.5% of those at 600 eV with the default cores.", "binding_energy_eV": {"PBEsol": 1.57, "r²SCAN": 1.52, "RPBE": 1.44}, "agreement": "All find attraction. They span 0.13 eV, or 9% of their mean size.", "by_place": {"about": "PBEsol's binding at each unlike place that it relaxed, on the relaxations' mesh, plus the finer meshes' change of the best place's binding. So the other rows can be 0.1 eV off.", "columns": ["x from the core's middle (Å)", "y", "the clean site's volume (% over the crystal's)", "nearest atoms", "binding (eV)"], "rows": [[1.4, 0.6, 2.8, "6 W at 2.11–2.50 Å", 1.57], [0.0, 0.4, 3.4, "4 W at 2.03–2.04 Å", 1.55], [1.3, 1.7, 2.4, "5 W at 2.10–2.13 Å", 1.55]]}, "structures_in_PBEsol": {"about": "Of the main states. Atoms are given in Å from the guest, with z along the line, and at the core y normal to {110}. The crystal's nearest neighbours are 2.73 Å apart. An interstitial's clean site is the six nearest atoms of the clean cell. A Löwdin charge depends on its basis, and suits only a comparison of the two places.", "clean_core": {"atoms_unlike_the_crystal's_by_common_neighbour_analysis_in_2.73_ang_of_line": {"other": 3}}, "at_the_core": {"ang_from_the_core's_middle": 1.5, "clean_site's_Voronoi_volume_percent_over_the_crystal's": 2.8, "nearest_atoms": "6 W at 2.11–2.50 Å", "host_atoms_that_moved_over_0.3_bonds": 0, "Lowdin_charge_e": -0.32, "moment_added_to_the_cell_muB": 0.0, "atoms": ["F 0.00 0.00 0.00", "W 1.32 0.96 1.33", "W -1.61 0.92 1.07", "W -0.06 -1.51 1.54", "W -0.10 -1.65 -1.41", "W 1.34 0.83 -1.61", "W -1.44 0.86 -1.85", "W 2.55 -1.45 -0.07", "W -2.72 -1.44 -0.17", "W -0.09 3.08 -0.26", "W 1.23 -3.69 0.54", "W 2.54 -1.44 2.66", "W 3.83 0.82 -0.72", "W -0.09 3.11 2.49", "W 2.52 3.08 0.40", "W -2.72 -1.45 2.57", "W -1.40 -3.74 -0.64", "W -1.42 0.86 3.69", "W 2.55 -1.46 -2.81"]}, "in_the_perfect_crystal": {"nearest_atoms": "4 W at 2.00–2.01 Å", "host_atoms_that_moved_over_0.3_bonds": 0, "Lowdin_charge_e": -0.26, "moment_added_to_the_cell_muB": 0.0, "atoms": ["F 0.00 0.00 0.00", "W 0.33 1.91 0.52", "W 1.82 -0.66 -0.52", "W -1.14 -0.66 -1.52", "W -1.15 -0.65 1.52", "W 1.60 -0.60 2.31", "W 0.28 1.69 -2.31", "W 0.30 -2.85 0.47", "W -2.32 1.69 -0.47", "W 2.87 1.65 1.37", "W 2.87 1.67 -1.37", "W 1.58 -0.58 -3.19", "W 0.28 1.66 3.19", "W 0.29 -2.82 -2.27", "W -2.30 1.67 2.27", "W -2.30 -2.83 -0.45", "W -3.60 -0.58 0.45"]}}, "run_times": ["PBEsol relaxation of the host alone in the dipole's cell, with a search for lower electronic states, in our DFT code (693 atoms): 180 s on one H200.", "a search of a defect's sites and shapes, with the learned potential PET-MAD, 2 runs (216 to 693 atoms): 449 to 545 s each on 16 vCPUs (AMD EPYC).", "PBEsol relaxation of the defect in the dipole's cell, with a search for lower electronic states, in our DFT code, 3 runs (694 atoms): 174 to 187 s each on one H200.", "PBEsol relaxation of the defect in the dipole's cell, with a search for lower electronic states, in our DFT code (694 atoms): 184 s on one H100.", "PBEsol single point of the host alone in the dipole's cell, on a finer mesh, in our DFT code (693 atoms): 131 s on one H100.", "PBEsol single point of the defect in the dipole's cell, on a finer mesh, in our DFT code (694 atoms): 128 s on one H100.", "PBEsol single point of the defect in the dipole's cell, on a finer mesh, in our DFT code, 2 runs (694 atoms): 110 to 113 s each on one H200.", "r²SCAN single point of the defect in the dipole's cell, with a search for lower electronic states, in our DFT code (694 atoms): 276 s on one H200.", "r²SCAN single point of the host alone in the dipole's cell, with a search for lower electronic states, in our DFT code (693 atoms): 254 s on one H200.", "RPBE single point of the defect in the dipole's cell, with a search for lower electronic states, in our DFT code (694 atoms): 152 s on one H200.", "RPBE single point of the host alone in the dipole's cell, with a search for lower electronic states, in our DFT code (693 atoms): 140 s on one H200.", "PBEsol relaxation of the host alone in the perfect supercell, with a search for lower electronic states, in our DFT code (216 atoms): 1,036 s on 8 vCPUs (AMD EPYC).", "PBEsol relaxation of the defect in the perfect supercell, with a search for lower electronic states, in our DFT code, 3 runs (217 atoms): 1,281 to 1,548 s each on 8 vCPUs (AMD EPYC, Intel Xeon).", "PBEsol single point of the host alone in the perfect supercell, on a finer mesh, in our DFT code (216 atoms): 25 s on one H200.", "PBEsol single point of the defect in the perfect supercell, on a finer mesh, in our DFT code (217 atoms): 26 s on one H200.", "r²SCAN single point of the defect in the perfect supercell, with a search for lower electronic states, in our DFT code (217 atoms): 2,527 s on 8 vCPUs (AMD EPYC).", "r²SCAN single point of the host alone in the perfect supercell, with a search for lower electronic states, in our DFT code (216 atoms): 1,299 s on 8 vCPUs (AMD EPYC).", "RPBE single point of the defect in the perfect supercell, with a search for lower electronic states, in our DFT code (217 atoms): 1,487 s on 8 vCPUs (AMD EPYC).", "RPBE single point of the host alone in the perfect supercell, with a search for lower electronic states, in our DFT code (216 atoms): 767 s on 8 vCPUs (AMD EPYC)."]}